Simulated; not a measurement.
{"solid": "IrBr3", "about": "A crystal that was tested as a rival to conductors in their atomic layer deposition. It may be unstable, or no solid at these temperatures. It was relaxed from a database's structure, with no shaking. No other forms were searched, so this needn't be the lowest or the usual one.", "method": "Plane-wave PAW DFT, with no Hubbard U or spin–orbit coupling. rev-vdW-DF2 made the structures, and the other functionals are single points on those. Each energy had a search for lower electronic states, and is extrapolated to no smearing. optB88-vdW is close kin to rev-vdW-DF2, so their agreement shows little, and RPBE has no dispersion, which leaves layered and molecular crystals strained or unbound. Every functional's thermal terms come from rev-vdW-DF2's harmonic phonons (by phonopy), at a fixed volume, with no electronic, magnetic or configurational entropy. Melting, sublimation and other changes of phase are ignored.", "lab_check": "This sort of solid hasn't been checked against measurements here.", "formation_in_eV_an_atom": {"from": "solid Ir and Br₂ as an ideal gas at 1 bar", "static_energy": {"rev-vdW-DF2": -0.502, "r²SCAN+rVV10": -0.62, "optB88-vdW": -0.574, "RPBE": -0.248}, "agreement_on_that": "The methods agree on the sign, and range over 0.37 eV an atom, or 77% of their mean.", "enthalpy_at_298_K": {"rev-vdW-DF2": -0.486, "r²SCAN+rVV10": -0.605, "optB88-vdW": -0.559, "RPBE": -0.233}, "free_energy_at_200_°C": {"rev-vdW-DF2": -0.178, "r²SCAN+rVV10": -0.297, "optB88-vdW": -0.251, "RPBE": 0.076}, "free_energy_at_300_°C": {"rev-vdW-DF2": -0.115, "r²SCAN+rVV10": -0.234, "optB88-vdW": -0.188, "RPBE": 0.139}, "free_energy_at_400_°C": {"rev-vdW-DF2": -0.053, "r²SCAN+rVV10": -0.171, "optB88-vdW": -0.126, "RPBE": 0.201}}, "in_rev-vdW-DF2": {"space_group": "C2/m (12)", "volume_in_Å³_an_atom": 26.79, "shortest_distances_in_Å": {"Br–Br": 3.379, "Br–Ir": 2.503}, "structure": {"cell": {"a_Å": 6.401, "b_Å": 6.401, "c_Å": 6.359, "alpha": 98.986, "beta": 98.986, "gamma": 120.027}, "fractional_positions": "Ir 0.1666 0.8334 0.0000; Ir 0.8334 0.1666 0.0000; Br 0.9211 0.5711 0.2301; Br 0.4289 0.0789 0.7699; Br 0.7786 0.7786 0.7684; Br 0.2214 0.2214 0.2316; Br 0.5711 0.9211 0.2301; Br 0.0789 0.4289 0.7699"}, "phonons": {"atoms_in_the_supercell": 24, "highest_in_cm⁻¹_with_no_LO–TO_splitting": 225, "zero_point_energy_in_eV_an_atom": 0.027, "entropy_at_298_K_in_J/K_a_mole_of_formula_units": 152.2}}, "Kohn–Sham_gap_in_eV_on_the_k-mesh,_which_can_miss_the_band_edges_or_a_crossing": {"rev-vdW-DF2": 1.36, "r²SCAN+rVV10": 1.74, "optB88-vdW": 1.38, "RPBE": 1.47}, "doubts": ["Some of these results are doubtful; see the notes after them."], "notes_on_the_results": {"doubts": ["0.7% of its modes are imaginary, down to 41i cm⁻¹, so either this structure would distort or the supercell or its k-mesh is too small. They count as 50 cm⁻¹, which makes its entropy doubtful."]}, "run_times": ["rev-vdW-DF2 relaxation of a crystal (8 atoms): 10 s on 16 vCPUs (AMD EPYC).", "rev-vdW-DF2 single point, with a search for lower electronic states (8 atoms): 9 s on 16 vCPUs (AMD EPYC).", "r²SCAN+rVV10 single point, with a search for lower electronic states (8 atoms): 13 s on 16 vCPUs (AMD EPYC).", "optB88-vdW single point, with a search for lower electronic states (8 atoms): 9 s on 16 vCPUs (AMD EPYC).", "RPBE single point, with a search for lower electronic states (8 atoms): 9 s on 16 vCPUs (AMD EPYC).", "rev-vdW-DF2 forces for phonopy's finite displacements, in the DFT code (24 atoms): 31 s on 16 vCPUs (AMD EPYC)."]}